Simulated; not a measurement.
{"property": "segregation of a dopant, solute or vacancy to a planar fault", "host": "CdS", "host_structure": "wurtzite", "fault": "I2 stacking fault on (0 0 0 1)", "guest": "Mg on a site of Cd, neutral", "series": ["Guests on sites of Cd at the I2 stacking fault on (0 0 0 1) in wurtzite CdS"], "definition": "A segregation energy is that of the cell with the guest at a site, less that with it at the reference, 13.1 Å from the fault's middle. A negative one means that the fault binds the guest. The record is for this charge alone, which needn't be the stable one.", "method": "r²SCAN, with plane waves and PAW, in a fixed periodic cell of 192 sites, in which the faults lie 27 Å apart and the guest 14.4 Å from its images. The learned potential PET-MAD, which knows no charge, relaxed 20 starts, with the guest or its neighbours pushed off each site. r²SCAN relaxed every atom, from each ideal site, shaken and without symmetry. The plane waves faded out smoothly about a cutoff of 390 eV, with Gaussian smearing of 0.01 eV, and energies are taken to zero width. The k-mesh was 2×2×1, shifted off Γ. The DFT code's search for lower electronic states ran on each final structure, and included magnetic ones. HSE06 and PBEsol repeated the main sites as single points on r²SCAN's structures, at 300 and 300 eV. The structures were scaled by 0.991 for PBEsol, which brings the pure host to that functional's own volume. There is no spin–orbit coupling, and no vibration or temperature. Neighbours are listed out to 3.10 Å, or to 1.22 times the nearest one's distance if that is more.", "known_errors": "No segregation energy has been checked against a measurement. Wider or longer cells moved ten guests' energies by 0.003 eV (3%) on average, and at most by 0.019. A search with about three times the starts, and harder shakes, changed one of 32 cases drawn at random by over 0.01 eV: an interstitial H, by 0.08. None of those guests had a lone pair.", "segregation_energy_on_the_site_nearest_the_fault's_middle_eV": {"r2SCAN": 0.008, "HSE06": 0.009, "PBEsol": 0.008}, "agreement": "Every method is within 0.01 of zero.", "lowest_site_near_the_fault": {"height_ang": -2.97, "segregation_energy_eV": {"r2SCAN": 0.002, "HSE06": 0.002, "PBEsol": 0.002}}, "sites": [{"height_ang": 0.42, "segregation_energy_eV": {"r2SCAN": 0.008, "HSE06": 0.009, "PBEsol": 0.008}, "r2SCAN": {"without_the_guest": {"stacking": "cubic", "neighbours_ang": "3 S at 2.545, 1 S at 2.550", "bader_charge_e": 0.94}, "neighbours_ang": "4 S at 2.463", "move_off_the_site_ang": 0.01, "bader_charge_e": 1.68, "gap_on_a_mesh_that_misses_the_band_edges_eV": 2.2}}, {"height_ang": -2.97, "segregation_energy_eV": {"r2SCAN": 0.002, "HSE06": 0.002, "PBEsol": 0.002}, "r2SCAN": {"without_the_guest": {"stacking": "cubic", "neighbours_ang": "3 S at 2.544, 1 S at 2.550", "bader_charge_e": 0.94}, "neighbours_ang": "4 S at 2.462", "move_off_the_site_ang": 0.0, "bader_charge_e": 1.68, "gap_on_a_mesh_that_misses_the_band_edges_eV": 2.2}}, {"height_ang": 3.8, "segregation_energy_eV": {"r2SCAN": 0.006}, "r2SCAN": {"without_the_guest": {"stacking": "hexagonal", "neighbours_ang": "4 S at 2.547", "bader_charge_e": 0.94}, "neighbours_ang": "4 S at 2.463", "move_off_the_site_ang": 0.01, "bader_charge_e": 1.68, "gap_on_a_mesh_that_misses_the_band_edges_eV": 2.2}}, {"height_ang": 10.57, "segregation_energy_eV": {"r2SCAN": 0.0}, "r2SCAN": {"without_the_guest": {"stacking": "hexagonal", "neighbours_ang": "4 S at 2.546", "bader_charge_e": 0.95}, "neighbours_ang": "4 S at 2.463", "move_off_the_site_ang": 0.0, "bader_charge_e": 1.68, "gap_on_a_mesh_that_misses_the_band_edges_eV": 2.19}}, {"height_ang": -13.12, "role": "the reference", "stands_at_eV": 0.0, "r2SCAN": {"without_the_guest": {"stacking": "hexagonal", "neighbours_ang": "4 S at 2.546", "bader_charge_e": 0.95}, "neighbours_ang": "4 S at 2.463", "move_off_the_site_ang": 0.0, "bader_charge_e": 1.68, "gap_on_a_mesh_that_misses_the_band_edges_eV": 2.19}}], "change_in_the_fault's_energy_for_each_percent_of_those_sites_mJ_per_m2": {"about": "It's an estimate for dilute guests spread at random, with no segregation. One part sums the energies on the 3 atomic planes of Cd nearest the fault, and is uncertain by about 0.2, from the reference alone. The other is from the fault's own stress, as each per cent changes the lattice by −0.038%, taken as alike along all axes.", "r2SCAN": 0.1, "its_parts": {"from_the_sites": 0.2, "from_the_lattice": -0.1}}, "relaxation_volume_at_the_reference_from_the_cell's_pressure_r2SCAN_ang3": -5.7, "clean_fault_r2SCAN": {"energy_mJ_per_m2": 12.5, "expansion_along_the_normal_ang": 0.011, "volume_for_each_site_ang3": 25.41}, "perfect_crystal_r2SCAN": {"space_group": "P6_3mc (186)", "unstrained_cell_to_which_the_indices_refer": {"a_ang": 4.164, "b_ang": 4.164, "c_ang": 6.765, "alpha": 90.0, "beta": 90.0, "gamma": 120.0}, "bulk_modulus_at_fixed_shape_and_sites_GPa": 60, "unstrained_gap_eV": 1.64}, "structures_r2SCAN": {"about": "The atoms are those nearest the guest, in Å from it, with z along the fault's normal.", "cell_ang": [[12.492, -7.212, 0.0], [0.0, 14.424, 0.0], [-2.082, -1.202, 27.071]], "at_a_height_of_0.42_ang": ["Mg 0.000 0.000 0.000", "S -0.001 -0.002 2.462", "S -2.014 -1.163 -0.812", "S 0.000 2.325 -0.811", "S 2.013 -1.163 -0.812", "Cd 2.065 1.192 3.364", "Cd -2.068 1.192 3.364", "Cd -0.001 -2.388 3.364", "Cd -2.072 -1.196 -3.366", "Cd 0.001 2.392 -3.365", "Cd 2.072 -1.196 -3.366", "Cd 4.140 -0.003 -0.010", "Cd 2.068 3.588 -0.009", "Cd -2.073 -3.584 -0.009", "Cd 2.073 -3.584 -0.009", "Cd -4.141 -0.003 -0.009", "Cd -2.067 3.588 -0.009"], "at_the_reference": ["Mg 0.000 0.000 0.000", "S 2.015 1.164 -0.804", "S 0.000 -2.327 -0.804", "S -2.015 1.163 -0.805", "S 0.000 0.000 2.464", "Cd 2.072 1.196 -3.357", "Cd 0.000 -2.393 -3.356", "Cd -2.073 1.197 -3.358", "Cd 0.000 -2.385 3.366", "Cd -2.065 1.193 3.366", "Cd 2.066 1.192 3.366", "Cd -2.074 3.585 -0.003", "Cd 2.073 3.586 -0.003", "Cd 4.142 0.003 -0.003", "Cd -2.069 -3.589 -0.003", "Cd 2.069 -3.588 -0.002", "Cd -4.142 0.003 -0.003", "S 0.000 0.000 -4.222"]}, "run_times": ["r²SCAN relaxation of the perfect crystal, in the DFT code (4 atoms): 13 s on 8 vCPUs (AMD EPYC).", "r²SCAN relaxation of a fault, with single points of it and of the perfect crystal, in the DFT code (16 atoms): 48 s on 16 vCPUs (AMD EPYC).", "a search of a guest's sites and forms on the learned potential PET-MAD (192 atoms): 80 s on 16 vCPUs (AMD EPYC).", "r²SCAN runs of the wide cell without a guest, in the DFT code, 2 runs (192 atoms): 40 to 212 s each on 16 vCPUs (Intel Xeon).", "r²SCAN relaxation and single point of a guest at one site, in the DFT code, 5 runs (192 atoms): 427 to 514 s each on 16 vCPUs (AMD EPYC, Intel Xeon).", "HSE06 single points on r²SCAN's structures, in the DFT code (192 atoms): 3,436 s on 32 vCPUs (AMD EPYC 9755).", "PBEsol search for the perfect crystal's volume, in the DFT code (4 atoms): 5 s on 8 vCPUs (AMD EPYC).", "PBEsol single points on r²SCAN's structures, in the DFT code, 3 runs (192 atoms): 282 to 470 s each on 16 vCPUs (AMD EPYC 9755, Intel Xeon 6975P-C)."]}